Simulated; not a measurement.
{"formula": "Tl2HfSi2O7", "space_group": "P2_1/m", "property": "orbital make-up of the electronic states", "method": {"name": "r²SCAN, with Löwdin's projections of the states", "program": "our DFT code", "known_error": "In our tests on 61 crystals, our DFT code and VASP agreed within 0.05 eV on a centre and 1 point on a share nine times in ten, but another choice of orbitals often changes a share by 10 to 60% of itself, and typically moves a centre by 0.1 eV, or by 0.3 for an early metal's d and 0.7 for a metal's p."}, "notes": ["Our DFT code projects the states on free atoms' orbitals, made orthogonal by Löwdin's method, and our own script averages over energy, so counts and shares are approximate.", "A shell's centre is the mean energy of the middle 80% of its filled states, over all its element's atoms, and its marks are the means around their 10% and 90% points. Its count includes its share of the bonds, so a formally empty shell has one too.", "What a shell has below the lowest energy that is counted, as in the 2s bands of N, O and F, is left out, so its count can be short.", "Energies are from the valence-band top, and states are counted down to −12 eV, or −17 for Tl 6s. A shell may have gaps between its marks, so its centre is a mean and needn't be a level. Weight in a distant band can pull a mark far out, and the centre too.", "The shares of the highest filled and the lowest empty state are means over any states that are degenerate with them. Those within 0.3 eV can differ, since a flatter band nearby can outweigh that state.", "The rest of the states lies in shells that aren't named, such as most elements' outer s, or in no orbital, as between the atoms. Most metals' empty p shells aren't projected on, so their neighbours' counts and shares take in part of that weight.", "These states are calculated without spin–orbit coupling, which would split Hf 5d and Tl 6p.", "The remaining notes are on the crystal's structure and ground state.", "The gap in r²SCAN is typically 20 to 30% too narrow, by our tests.", "With spin–orbit coupling a gap in r²SCAN is usually too narrow, so it needn't be nearer the real one than the gap without."], "values": {"filled_shells": {"Tl 6s": {"electrons_per_atom": 1.8, "centre_eV": -2.65, "lower_mark_eV": -5.1, "upper_mark_eV": -0.4}, "Tl 6p": {"electrons_per_atom": 0.5, "centre_eV": -2.79, "lower_mark_eV": -4.7, "upper_mark_eV": -1.0}, "Hf 5d": {"electrons_per_atom": 1.7, "centre_eV": -3.63, "lower_mark_eV": -5.7, "upper_mark_eV": -1.4}, "Si 3p": {"electrons_per_atom": 0.9, "centre_eV": -4.46, "lower_mark_eV": -6.4, "upper_mark_eV": -2.1}, "O 2p": {"electrons_per_atom": 5.1, "centre_eV": -2.53, "lower_mark_eV": -5.6, "upper_mark_eV": -0.6}}, "shares_within_0.3_eV_of_the_valence_band_top_percent": {"O 2p": 80, "Tl 6s": 17, "Tl 6p": 1, "Hf 5d": 1, "the rest": 1}, "shares_within_0.3_eV_of_the_conduction_band_bottom_percent": {"Tl 6p": 79, "O 2p": 7, "Hf 5d": 2, "Tl 6s": 1, "Si 3p": 1, "the rest": 10}, "shares_of_the_highest_filled_state_percent": {"O 2p": 73, "Tl 6s": 25, "Tl 6p": 1, "the rest": 1}, "shares_of_the_lowest_empty_state_percent": {"Tl 6p": 76, "O 2p": 5, "Tl 6s": 4, "Hf 5d": 3, "Si 3p": 1, "the rest": 12}}, "structure": {"cell": {"a": 7.258, "b": 5.623, "c": 9.002, "beta": 107.97}, "sites": [["Tl", "2e", 0.1837, 0.25, 0.0399], ["Tl", "2e", 0.2967, 0.25, 0.4647], ["Hf", "2e", 0.7672, 0.25, 0.2394], ["Si", "2e", 0.5672, 0.25, 0.8219], ["Si", "2e", 0.9082, 0.25, 0.6686], ["O", "2e", 0.6963, 0.25, 0.6999], ["O", "2e", 0.714, 0.25, 0.9982], ["O", "2e", 0.8566, 0.25, 0.4807], ["O", "4f", 0.022, 0.0121, 0.7487], ["O", "4f", 0.4355, 0.0123, 0.7806]], "relaxed_in": "r²SCAN", "starting_structure": "a guess, made by putting other elements into another crystal's structure, and relaxing or resizing it with learned potentials"}, "ground_state": {"method": "r²SCAN", "program": "our DFT code", "energy_above_hull_meV_per_atom": 0, "magnetic_order": "none"}, "run_times": {"this_property": ["Our DFT code, r²SCAN single point with density of states (24 atoms, 60 k-points, 560-point k-mesh for the density of states): 89 s on 16 vCPUs (Intel Xeon)."]}}